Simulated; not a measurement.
{"formula": "La2CuRhO6", "space_group": "P2_1/m", "property": "orbital make-up of the electronic states", "method": {"name": "r²SCAN+U (U = 3 eV on Cu), with Löwdin's projections of the states", "program": "our DFT code", "known_error": "In our tests on eleven compounds of Cr to Ni, VASP's U, which acts on other orbitals than our DFT code's, gave the d states 1 to 9 points more of the valence edge, in one made the lowest empty state another band's, and moved the d states' centre up by up to 0.4 eV and the anion's p down by up to 0.6 in the five where those were compared, while another choice of orbitals often changes a share by 10 to 60% of itself."}, "notes": ["Our DFT code projects the states on free atoms' orbitals, made orthogonal by Löwdin's method, and our own script averages over energy, so counts and shares are approximate.", "A shell's centre is the mean energy of the middle 80% of its filled states, over all its element's atoms, and its marks are the means around their 10% and 90% points. Its count includes its share of the bonds, so a formally empty shell has one too.", "What a shell has below the lowest energy that is counted, as in the 2s bands of N, O and F, is left out, so its count can be short.", "Energies are from the Fermi level, and states are counted down to −12 eV. A shell may have gaps between its marks, so its centre is a mean and needn't be a level. Weight in a distant band can pull a mark far out, and the centre too.", "The U lowers the filled states of the shell that it acts on and raises the empty ones, so these figures depend on its size.", "Densities of states are of both spins, and are converged to about 5%, except beside narrow peaks and in dips. Those at the Fermi level are averaged over about 0.1 eV, so beside a steep edge they take in its tail.", "The rest of the states lies in shells that aren't named, such as most elements' outer s, or in no orbital, as between the atoms. Most metals' empty p shells aren't projected on, so their neighbours' counts and shares take in part of that weight.", "The d shell of La is wide enough to take in part of the neighbours' states, so its weight in the filled states and at the Fermi level can be too high.", "The f shell of La is empty in the free atom, so its count is mixed in from other states, and its weight in the filled states and at the Fermi level depends much on the projection.", "The remaining notes are on the crystal's structure and ground state.", "r²SCAN+U can choose the wrong magnetic order, or give one to a crystal that really has none."], "caution": "The crystal's structure or ground state is in some doubt; see the notes after the results.", "structure": {"cell": {"a": 7.686, "b": 7.654, "c": 8.43, "beta": 91.52}, "sites": [["La", "2e", 0.2144, 0.25, 0.2486], ["La", "2e", 0.2278, 0.25, 0.7968], ["La", "2e", 0.7194, 0.25, 0.7854], ["La", "2e", 0.7224, 0.25, 0.2518], ["Cu", "2a", 0, 0, 0], ["Cu", "2b", 0.5, 0, 0], ["Rh", "2c", 0, 0, 0.5], ["Rh", "2d", 0.5, 0, 0.5], ["O", "2e", 0.075, 0.25, 0.5301], ["O", "2e", 0.4684, 0.25, 0.4317], ["O", "2e", 0.5397, 0.25, 0.0205], ["O", "2e", 0.9657, 0.25, 0.9703], ["O", "4f", 0.0429, 0.5413, 0.7305], ["O", "4f", 0.2479, 0.5513, 0.4441], ["O", "4f", 0.2507, 0.0386, 0.0388], ["O", "4f", 0.4507, 0.0447, 0.7287]], "relaxed_in": "r²SCAN+U (U = 3 eV on Cu)", "starting_structure": "a guess, made by putting other elements into another crystal's structure, and relaxing or resizing it with learned potentials"}, "values": {"filled_shells": {"La 5d": {"electrons_per_atom": 1.1, "centre_eV": -3.48, "lower_mark_eV": -5.6, "upper_mark_eV": -1.3}, "La 4f": {"electrons_per_atom": 0.2, "centre_eV": -2.45, "lower_mark_eV": -4.8, "upper_mark_eV": -0.8}, "Cu 3d": {"electrons_per_atom": 9.2, "centre_eV": -3.65, "lower_mark_eV": -5.5, "upper_mark_eV": -1.3}, "Rh 4d": {"electrons_per_atom": 7.0, "centre_eV": -3.27, "lower_mark_eV": -6.1, "upper_mark_eV": -0.3}, "O 2p": {"electrons_per_atom": 4.8, "centre_eV": -3.09, "lower_mark_eV": -5.7, "upper_mark_eV": -1.0}}, "states_at_the_fermi_level_per_eV_per_atom": 0.19, "mean_states_per_eV_per_atom_in_ranges_from_the_fermi_level": {"−1.5 to 0 eV": 0.62, "−0.3 to 0 eV": 0.45, "0 to 0.3 eV": 0.2, "0 to 1.5 eV": 0.08}, "shares_at_the_fermi_level_percent": {"Rh 4d": 47, "O 2p": 43, "Cu 3d": 4, "La 5d": 3, "La 4f": 1, "the rest": 3}, "states_at_the_fermi_level_per_eV_per_atom_of_its_element": {"La 5d": 0.025, "La 4f": 0.011, "Cu 3d": 0.072, "Rh 4d": 0.89, "O 2p": 0.14}}, "ground_state": {"method": "r²SCAN+U", "program": "our DFT code", "energy_above_hull_meV_per_atom": 1, "magnetic_order": "ferrimagnetic", "kind_of_order_is_decided_in_this_method": false}, "notes_on_the_results": {"notes": ["Within 1.5 eV of the Fermi level the density of states, per eV and atom and averaged over about 0.1 eV, is highest (0.98) at the lower end of that range. Unaveraged, it is under 0.002, as in a gap or a very light band, from about +0.64 to +1.14 eV.", "The remaining notes are on the crystal's structure and ground state.", "The magnetic order is undecided, since the lowest states are too close to rank with confidence.", "In its magnetic order, a distortion shifts atoms by up to 0.04 Å, which is averaged out in the structure that is given.", "The electrons with a U may settle in several states, and this is the lowest that a search found in this cell.", "The ground state's Fermi level lies about 0.6 eV below a gap of about 0.5 eV, with 4 holes between them for every 40 atoms.", "The crystal comes out as a metal with its U, which suits insulators: a U favours moments, and an order of charges or orbitals that would open a gap can be missed.", "The ground state leaves out spin–orbit coupling, which is strong on Rh, and can change or remove the moments, and with them the order and any gap."]}, "run_times": {"this_property": ["Our DFT code, r²SCAN+U single point with density of states (40 atoms, 5×5×5 k-mesh, 648-point k-mesh for the density of states, spin-polarised): 16 min on 16 vCPUs (Intel Xeon)."]}}